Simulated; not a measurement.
{"material": "Cm AlGa₃N₄(010) [wurtzite (11-20)] on P4mm BaTiO₃(110)", "family": "junctions of semiconductors and insulators", "design": {"substrate": "BaTiO3", "film": "AlGa3N4", "fit": 1}, "method": "One abrupt interface between two stoichiometric slabs in vacuum, at 0 K, with the film strained to the substrate. Indices are on the axes of each space group's standard setting. Each crystal was relaxed beforehand in r²SCAN+rVV10 in VASP. The learned potential PET-MAD ranked its faces and endings, and with D3 chose the arrangement, and but for magnetic metals and some other magnets set the film's thinning and inner displacements and each slab's far face, which DFT holds as they are. r²SCAN+rVV10 in our DFT code (PAW, 480 eV, dipole correction) relaxed up to 6 Å on each side of the interface, and the same atoms of each slab alone, for up to three pairs of endings. The values are those of the pair with the highest work of separation less the cost of its two cuts, which is the potential's less what the bare slabs gain in DFT. Band edges are those of the unstrained bulk crystals in HSE06, plus any spin–orbit shift from r²SCAN in VASP, lined up by the atoms' potentials in each slab's middle, and followed to the interface along any field there.", "check_against_measurements": {"summary": "The valence offsets were compared with published measurements on 103 pairs, whatever face was measured, and the conduction offsets on 40, many of them derived from measured gaps. They were 0.91 and 0.93 eV off (root mean square). Half of the valence offsets were within 0.38 eV, but 19 missed by over 1 eV, and the worst by 3.9 eV. Sorted afterwards, those with a face that is said to be made neutral by a partly filled plane, or with a warning of a field, did no better than predicting no change, and those with a gap of over 6 eV were about 1.2 eV off. The work and the dipole are unchecked. About a fifth of the library was added after this comparison: most of its magnets, ordered alloys and semimetals, every crystal of over 24 atoms, and those with Pr, Nd or a noble gas.", "properties": {"valence offset": {"bar": "missed, with a mean error in a change of 0.92 eV, against a bar of 0.35 and 1.76 for predicting no change", "least_change_taken_as_resolved": "0.95 eV"}, "conduction offset": {"bar": "missed, with a mean error in a change of 0.70 eV, against a bar of 0.35 and 1.42 for predicting no change", "least_change_taken_as_resolved": "0.95 eV"}}}, "known_limit": "Our DFT code often warns that a k-mesh, which is shifted off Γ, lacks the crystal's symmetry. For 107 bulk crystals with that warning, the HSE06 gaps were within 0.1 eV of VASP's. Its effect on the slabs is untested.", "warnings": ["AlGa₃N₄ is a small ordered cell, which stands for a crystal whose mixed atoms are usually disordered. Its gap and band edges may differ from a random one's by a few tenths of an eV.", "Nothing tests how far the two crystals would react in time, or whether this interface could be grown. Other faces, endings or oxygen contents can give very different values."], "caution": "Some of these results are doubtful; see the notes after them.", "substrate": {"formula": "BaTiO3", "space_group": "P4mm", "lattice_lengths_A": [3.976, 3.976, 4.038], "face": "(110)", "cells_in_the_ending": 1, "outer_planes_before_relaxing": "O, BaTiO at 1.4 Å, O₂ at 2.8 Å (the cut goes through a plane of O₂, and leaves it partly filled, with O)", "on_the_relaxed_bare_face": "each element's outermost atom lies at a depth of 0.0 Å for O, 1.0 Å for Ba and 1.2 Å for Ti", "hse06_gap_eV": 3.28, "r2scan_rvv10_gap_without_spin_orbit_coupling_eV": 2.21, "spin_orbit_coupling_included": true, "bare_ionisation_energy_eV": 6.92, "bare_electron_affinity_eV": 3.63}, "film": {"formula": "AlGa3N4", "space_group": "Cm", "lattice_lengths_A": [11.642, 3.161, 5.475], "face": "(010)", "cells_in_the_ending": 1, "outer_planes_before_relaxing": "AlGa₃N₄, AlGa₃N₄ at 1.6 Å", "on_the_relaxed_bare_face": "each element's outermost atom lies at a depth of 0.0 Å for N, 0.2 Å for Ga and 0.3 Å for Al", "note": "The lattice lengths are the unstrained crystal's, and the bare levels the strained film's.", "hse06_gap_eV": 3.73, "r2scan_rvv10_gap_without_spin_orbit_coupling_eV": 2.87, "spin_orbit_coupling_included": true, "bare_ionisation_energy_eV": 6.7, "bare_electron_affinity_eV": 2.96}, "fit": "2 cells of AlGa₃N₄(010) on 5 of BaTiO₃(110), with [001] along [1-10], in 113.5 Å² and 367 atoms; the film is strained by +2.7% and −1.8% in the plane and −0.4% along its normal", "values": {"valence_offset_eV": 1.83, "conduction_offset_eV": 2.27, "work_of_separation_J_per_m2": 1.55, "shortest_distance_across_A": 1.81, "interface_dipole_eV": 1.6, "alignment": "staggered (type II), with the lower conduction edge in BaTiO₃ and the higher valence edge in AlGa₃N₄"}, "standard_errors": {}, "definitions": {"valence_offset_eV": "The film's valence edge less the substrate's.", "conduction_offset_eV": "The film's conduction edge less the substrate's.", "work_of_separation_J_per_m2": "The energy to part the interface into two relaxed slabs, with the film still strained.", "shortest_distance_across_A": "The shortest distance between an atom of the substrate and one of the film.", "interface_dipole_eV": "How far joining raises the film's levels against the substrate's, from where a common vacuum level puts them."}, "search": ["the learned potential PET-MAD, with D3's dispersion, relaxed 32 placings, and has a work of separation of 1.59 J/m² for this one", "BaTiO₃ ends, before relaxing and in one cell of its face, in O, BaTiO at 1.4 Å, O₂ at 2.8 Å (the cut goes through a plane of O₂, and leaves it partly filled, with O)", "AlGa₃N₄ ends, before relaxing and in one cell of its face, in AlGa₃N₄, AlGa₃N₄ at 1.6 Å", "AlGa₃N₄'s indices are on its ordered cell's axes, and its (010) is the (11-20) face of its parent wurtzite"], "other_endings": [], "bonding": "shortest distance across 1.81 Å (Al–O, the film's atom first); contacts within 1.17 times their covalent radii and 0.7 Å of both atoms' shortest: Al–O 1.8 per nm² at 1.81–1.83 Å, Ga–O 5.3 per nm² at 1.88–2.06 Å, N–Ti 1.8 per nm² at 1.92–1.95 Å, N–Ba 5.3 per nm² at 2.77–3.21 Å", "structure": {"cell_A": [[0.0, 5.623, 0.0], [-20.19, 0.0, 0.0], [0.0, 0.0, 51.2]], "symbols": "O Ba Ti O O O Ba Ti O O O Ba Ti O O O Ba Ti O O O Ba Ti O O O Ba Ti O O O Ba Ti O O O Ba Ti O O O Ba Ti O O O Ba Ti O O O Ba Ti O O O Ba Ti O O O Ba Ti O O O Ba Ti O O O Ba Ti O O O Ba Ti O O O Ba Ti O O O Ba Ti O O O Ba Ti O O O Ba Ti O O O Ba Ti O O O Ba Ti O O O Ba Ti O O O Ba Ti O O O Ba Ti O O O Ba Ti O O O Ba Ti O O O Ba Ti O O O Ba Ti O O O Ba Ti O O O Ba Ti O O O Ba Ti O O O Ba Ti O O O Ba Ti O O O Ba Ti O O Ga Ga Ga Al N N N N Ga Ga Ga Al N N N N Ga Ga Ga Al N N N N Ga Ga Ga Al N N N N Ga Ga Ga Al N N N N Ga Ga Ga Al N N N N Ga Ga Ga Al N N N N Ga Ga Ga Al N N N N Ga Ga Ga Al N N N N Ga Ga Ga Al N N N N Ga Ga Ga Al N N N N Ga Ga Ga Al N N N N Ga Ga Ga Al N N N N Ga Ga Ga Al N N N N Ga Ga Ga Al N N N N Ga Ga Ga Al N N N N Ga Ga Ga Al N N N N Ga Ga Ga Al N N N N Ga Ga Ga Al N N N N Ga Ga Ga Al N N N N Ga Ga Ga Al N N N N Ga Ga Ga Al N N N N Ga Ga Ga Al N N N N Ga Ga Ga Al N N N N", "substrate_atoms": 175, "positions_from_the_learned_potential_A": [[-14.18, 1.4, 6.5], [-16.15, 5.62, 7.52], [-14.09, 2.59, 7.77], [-12.19, 2.93, 7.69], [-14.2, 4.35, 9.01], [-14.17, 1.46, 9.17], [-16.14, 2.79, 10.52], [-14.05, 5.54, 10.48], [-12.2, 5.61, 10.48], [-14.18, 1.41, 11.91], [-14.18, 4.22, 11.91], [-16.14, 0.0, 13.31], [-14.06, 2.81, 13.31], [-12.2, 2.81, 13.31], [-14.18, 4.22, 14.72], [-14.18, 1.41, 14.72], [-16.14, 2.81, 16.12], [-14.06, 0.0, 16.12], [-12.2, 0.0, 16.12], [-14.18, 1.41, 17.53], [-14.18, 4.22, 17.53], [-16.14, 0.0, 18.93], [-14.06, 2.81, 18.93], [-12.2, 2.81, 18.93], [-14.2, 4.08, 20.44], [-14.21, 1.35, 20.32], [-16.15, 2.82, 21.89], [-14.1, 0.12, 21.67], [-12.24, 5.57, 21.79], [-14.29, 1.2, 23.06], [-14.05, 3.98, 24.17], [-16.22, 0.25, 24.67], [-14.27, 3.14, 25.72], [-11.3, 3.33, 25.61], [-13.9, 1.38, 25.9], [-10.14, 1.4, 6.5], [-12.12, 5.62, 7.52], [-10.05, 2.59, 7.77], [-8.15, 2.93, 7.69], [-10.16, 4.35, 9.01], [-10.13, 1.46, 9.17], [-12.1, 2.79, 10.52], [-10.01, 5.54, 10.48], [-8.17, 5.61, 10.48], [-10.14, 1.41, 11.91], [-10.14, 4.22, 11.91], [-12.1, 0.0, 13.31], [-10.03, 2.81, 13.31], [-8.16, 2.81, 13.31], [-10.14, 4.22, 14.72], [-10.14, 1.41, 14.72], [-12.1, 2.81, 16.12], [-10.03, 0.0, 16.12], [-8.16, 0.0, 16.12], [-10.14, 1.41, 17.53], [-10.14, 4.22, 17.53], [-12.1, 0.0, 18.93], [-10.03, 2.81, 18.93], [-8.16, 2.81, 18.93], [-10.15, 4.25, 20.38], [-10.19, 1.48, 20.37], [-12.12, 2.83, 21.87], [-10.04, 5.54, 21.79], [-8.18, 0.02, 21.75], [-10.24, 1.5, 23.3], [-10.11, 4.33, 23.19], [-12.01, 0.12, 24.7], [-9.8, 2.59, 24.75], [-8.01, 2.8, 24.28], [-9.38, 1.35, 25.95], [-6.1, 1.4, 6.5], [-8.08, 5.62, 7.52], [-6.02, 2.59, 7.77], [-4.11, 2.93, 7.69], [-6.12, 4.35, 9.01], [-6.09, 1.46, 9.17], [-8.06, 2.79, 10.52], [-5.97, 5.54, 10.48], [-4.13, 5.61, 10.48], [-6.1, 1.41, 11.91], [-6.1, 4.22, 11.91], [-8.06, 0.0, 13.31], [-5.99, 2.81, 13.31], [-4.12, 2.81, 13.31], [-6.1, 4.22, 14.72], [-6.1, 1.41, 14.72], [-8.06, 2.81, 16.12], [-5.99, 0.0, 16.12], [-4.12, 0.0, 16.12], [-6.1, 1.41, 17.53], [-6.1, 4.22, 17.53], [-8.06, 0.0, 18.93], [-5.99, 2.81, 18.93], [-4.12, 2.81, 18.93], [-6.11, 4.22, 20.3], [-6.1, 1.4, 20.36], [-8.14, 2.77, 21.67], [-5.97, 5.62, 21.66], [-4.11, 0.01, 21.72], [-6.09, 1.17, 23.2], [-6.07, 4.09, 22.97], [-7.92, 5.46, 24.58], [-6.08, 2.8, 24.28], [-4.15, 2.74, 24.31], [-6.06, 3.76, 25.75], [-2.06, 1.4, 6.5], [-4.04, 5.62, 7.52], [-1.98, 2.59, 7.77], [-0.07, 2.93, 7.69], [-2.08, 4.35, 9.01], [-2.05, 1.46, 9.17], [-4.02, 2.79, 10.52], [-1.93, 5.54, 10.48], [-0.09, 5.61, 10.48], [-2.06, 1.41, 11.91], [-2.06, 4.22, 11.91], [-4.03, 0.0, 13.31], [-1.95, 2.81, 13.31], [-0.08, 2.81, 13.31], [-2.06, 4.22, 14.72], [-2.06, 1.41, 14.72], [-4.03, 2.81, 16.12], [-1.95, 0.0, 16.12], [-0.08, 0.0, 16.12], [-2.06, 1.41, 17.53], [-2.06, 4.22, 17.53], [-4.03, 0.0, 18.93], [-1.95, 2.81, 18.93], [-0.08, 2.81, 18.93], [-2.05, 4.26, 20.35], [-2.02, 1.47, 20.37], [-3.95, 2.77, 21.69], [-1.94, 5.52, 21.77], [-0.02, 5.55, 21.76], [-1.93, 1.44, 23.33], [-2.08, 4.31, 23.11], [-4.18, 5.37, 24.54], [-2.4, 2.45, 24.86], [-0.97, 3.34, 25.65], [-2.81, 1.21, 26.03], [-18.22, 1.4, 6.5], [-0.0, 5.62, 7.52], [-18.13, 2.59, 7.77], [-16.23, 2.93, 7.69], [-18.23, 4.35, 9.01], [-18.2, 1.46, 9.17], [-20.17, 2.79, 10.52], [-18.09, 5.54, 10.48], [-16.24, 5.61, 10.48], [-18.22, 1.41, 11.91], [-18.22, 4.22, 11.91], [-20.18, 0.0, 13.31], [-18.1, 2.81, 13.31], [-16.24, 2.81, 13.31], [-18.22, 4.22, 14.72], [-18.22, 1.41, 14.72], [-20.18, 2.81, 16.12], [-18.1, 0.0, 16.12], [-16.24, 0.0, 16.12], [-18.22, 1.41, 17.53], [-18.22, 4.22, 17.53], [-20.18, 0.0, 18.93], [-18.1, 2.81, 18.93], [-16.24, 2.81, 18.93], [-18.23, 4.06, 20.44], [-18.16, 1.34, 20.33], [-20.19, 2.79, 21.9], [-18.14, 0.1, 21.65], [-16.24, 5.43, 21.8], [-18.2, 1.13, 23.09], [-18.37, 3.87, 24.16], [-0.16, 0.01, 24.66], [-18.14, 3.07, 25.73], [-16.2, 3.22, 25.87], [-18.49, 1.31, 26.04], [-16.71, 1.55, 44.44], [-19.24, 3.03, 44.43], [-1.56, 1.53, 44.44], [-14.18, 3.02, 44.41], [-18.52, 1.33, 44.59], [-0.86, 3.23, 44.7], [-13.46, 1.38, 44.63], [-15.93, 3.21, 44.66], [-11.57, 4.18, 43.14], [-14.08, 0.37, 43.13], [-16.6, 4.17, 43.14], [-19.12, 0.38, 43.11], [-13.51, 4.13, 43.08], [-16.01, 0.38, 43.1], [-18.54, 4.2, 43.09], [-0.82, 0.38, 43.1], [-16.62, 1.34, 41.49], [-19.13, 3.2, 41.49], [-1.46, 1.34, 41.49], [-14.08, 3.2, 41.49], [-18.57, 1.3, 41.51], [-0.88, 3.2, 41.53], [-13.5, 1.38, 41.51], [-15.98, 3.2, 41.52], [-11.57, 4.15, 39.94], [-14.08, 0.39, 39.94], [-16.6, 4.14, 39.94], [-19.12, 0.4, 39.94], [-13.52, 4.12, 39.94], [-16.02, 0.37, 39.94], [-18.55, 4.2, 39.94], [-0.83, 0.37, 39.94], [-16.61, 1.34, 38.37], [-19.13, 3.2, 38.37], [-1.46, 1.33, 38.37], [-14.08, 3.21, 38.37], [-18.56, 1.31, 38.37], [-0.87, 3.19, 38.37], [-13.5, 1.38, 38.37], [-15.97, 3.18, 38.37], [-11.57, 4.15, 36.79], [-14.08, 0.39, 36.79], [-16.6, 4.14, 36.79], [-19.12, 0.4, 36.79], [-13.52, 4.12, 36.79], [-16.02, 0.37, 36.79], [-18.55, 4.2, 36.79], [-0.83, 0.37, 36.79], [-16.61, 1.34, 35.22], [-19.13, 3.2, 35.22], [-1.46, 1.33, 35.22], [-14.08, 3.21, 35.22], [-18.56, 1.31, 35.22], [-0.87, 3.19, 35.22], [-13.5, 1.38, 35.22], [-15.97, 3.18, 35.22], [-11.57, 4.15, 33.64], [-14.08, 0.39, 33.64], [-16.6, 4.14, 33.64], [-19.12, 0.4, 33.64], [-13.52, 4.12, 33.64], [-16.02, 0.37, 33.64], [-18.55, 4.2, 33.64], [-0.83, 0.37, 33.64], [-16.63, 1.34, 32.1], [-19.15, 3.19, 32.08], [-1.48, 1.32, 32.06], [-14.06, 3.19, 32.09], [-18.57, 1.31, 32.09], [-0.88, 3.18, 32.06], [-13.48, 1.38, 32.09], [-15.95, 3.16, 32.11], [-11.53, 4.13, 30.49], [-14.08, 0.36, 30.57], [-16.6, 4.13, 30.59], [-19.15, 0.38, 30.54], [-13.5, 4.11, 30.51], [-16.0, 0.34, 30.57], [-18.53, 4.19, 30.5], [-0.83, 0.35, 30.52], [-16.58, 1.3, 28.99], [-19.14, 3.16, 28.95], [-1.42, 1.27, 28.85], [-14.06, 3.16, 28.99], [-18.5, 1.32, 29.03], [-0.84, 3.13, 28.91], [-13.53, 1.36, 29.01], [-15.94, 3.12, 29.05], [-11.6, 4.01, 27.39], [-14.12, 0.36, 27.51], [-16.53, 4.2, 27.65], [-19.02, 0.37, 27.51], [-13.63, 4.06, 27.32], [-16.01, 0.32, 27.46], [-18.45, 4.15, 27.3], [-0.62, 0.22, 27.47], [-6.62, 1.55, 44.44], [-9.15, 3.03, 44.43], [-11.66, 1.53, 44.44], [-4.08, 3.02, 44.41], [-8.43, 1.33, 44.59], [-10.95, 3.23, 44.7], [-3.37, 1.38, 44.63], [-5.84, 3.21, 44.66], [-1.47, 4.18, 43.14], [-3.98, 0.37, 43.13], [-6.5, 4.17, 43.14], [-9.02, 0.38, 43.11], [-3.41, 4.13, 43.08], [-5.91, 0.38, 43.1], [-8.45, 4.2, 43.09], [-10.91, 0.38, 43.1], [-6.52, 1.34, 41.49], [-9.03, 3.2, 41.49], [-11.56, 1.34, 41.49], [-3.99, 3.2, 41.49], [-8.48, 1.3, 41.51], [-10.97, 3.2, 41.53], [-3.41, 1.38, 41.51], [-5.88, 3.2, 41.52], [-1.47, 4.15, 39.94], [-3.98, 0.39, 39.94], [-6.51, 4.14, 39.94], [-9.03, 0.4, 39.94], [-3.42, 4.12, 39.94], [-5.92, 0.37, 39.94], [-8.45, 4.2, 39.94], [-10.92, 0.37, 39.94], [-6.52, 1.34, 38.37], [-9.03, 3.2, 38.37], [-11.55, 1.33, 38.37], [-3.98, 3.21, 38.37], [-8.47, 1.31, 38.37], [-10.97, 3.19, 38.37], [-3.4, 1.38, 38.37], [-5.87, 3.18, 38.37], [-1.47, 4.15, 36.79], [-3.98, 0.39, 36.79], [-6.51, 4.14, 36.79], [-9.03, 0.4, 36.79], [-3.42, 4.12, 36.79], [-5.92, 0.37, 36.79], [-8.45, 4.2, 36.79], [-10.92, 0.37, 36.79], [-6.52, 1.34, 35.22], [-9.03, 3.2, 35.22], [-11.55, 1.33, 35.22], [-3.98, 3.21, 35.22], [-8.47, 1.31, 35.22], [-10.97, 3.19, 35.22], [-3.4, 1.38, 35.22], [-5.87, 3.18, 35.22], [-1.47, 4.15, 33.64], [-3.98, 0.39, 33.64], [-6.51, 4.14, 33.64], [-9.03, 0.4, 33.64], [-3.42, 4.12, 33.64], [-5.92, 0.37, 33.64], [-8.45, 4.2, 33.64], [-10.92, 0.37, 33.64], [-6.51, 1.35, 32.04], [-9.01, 3.21, 32.04], [-11.53, 1.32, 32.08], [-3.99, 3.22, 32.05], [-8.47, 1.32, 32.07], [-10.96, 3.18, 32.08], [-3.42, 1.4, 32.08], [-5.88, 3.21, 32.05], [-1.49, 4.13, 30.47], [-4.0, 0.42, 30.49], [-6.51, 4.17, 30.47], [-9.01, 0.41, 30.48], [-3.44, 4.14, 30.49], [-5.95, 0.43, 30.43], [-8.46, 4.21, 30.47], [-10.91, 0.34, 30.54], [-6.54, 1.42, 28.76], [-9.03, 3.25, 28.81], [-11.6, 1.24, 28.96], [-3.98, 3.25, 28.84], [-8.51, 1.36, 28.9], [-11.0, 3.08, 28.92], [-3.35, 1.44, 28.97], [-5.89, 3.26, 28.87], [-1.47, 4.17, 27.39], [-3.95, 0.38, 27.51], [-6.58, 4.38, 27.44], [-9.33, 0.38, 27.47], [-3.35, 4.2, 27.38], [-5.84, 0.52, 27.22], [-8.5, 4.35, 27.32], [-11.17, 0.19, 27.47]], "relaxed_positions_A": [[-14.18, 1.4, 6.5], [-16.15, 5.62, 7.52], [-14.09, 2.59, 7.77], [-12.19, 2.93, 7.69], [-14.2, 4.35, 9.01], [-14.17, 1.46, 9.17], [-16.14, 2.79, 10.52], [-14.05, 5.54, 10.48], [-12.2, 5.61, 10.48], [-14.18, 1.41, 11.91], [-14.18, 4.22, 11.91], [-16.14, 0.0, 13.31], [-14.06, 2.81, 13.31], [-12.2, 2.81, 13.31], [-14.18, 4.22, 14.72], [-14.18, 1.41, 14.72], [-16.14, 2.81, 16.12], [-14.06, 0.0, 16.12], [-12.2, 0.0, 16.12], [-14.18, 1.41, 17.53], [-14.18, 4.22, 17.53], [-16.14, 0.0, 18.93], [-14.06, 2.81, 18.93], [-12.2, 2.81, 18.93], [-14.2, 4.08, 20.42], [-14.21, 1.35, 20.3], [-16.16, 2.82, 21.89], [-14.1, 0.13, 21.67], [-12.24, 5.57, 21.78], [-14.28, 1.24, 23.04], [-14.06, 4.01, 24.14], [-16.22, 0.26, 24.67], [-14.26, 3.14, 25.69], [-11.32, 3.31, 25.58], [-13.91, 1.38, 25.88], [-10.14, 1.4, 6.5], [-12.12, 5.62, 7.52], [-10.05, 2.59, 7.77], [-8.15, 2.93, 7.69], [-10.16, 4.35, 9.01], [-10.13, 1.46, 9.17], [-12.1, 2.79, 10.52], [-10.01, 5.54, 10.48], [-8.17, 5.61, 10.48], [-10.14, 1.41, 11.91], [-10.14, 4.22, 11.91], [-12.1, 0.0, 13.31], [-10.03, 2.81, 13.31], [-8.16, 2.81, 13.31], [-10.14, 4.22, 14.72], [-10.14, 1.41, 14.72], [-12.1, 2.81, 16.12], [-10.03, 0.0, 16.12], [-8.16, 0.0, 16.12], [-10.14, 1.41, 17.53], [-10.14, 4.22, 17.53], [-12.1, 0.0, 18.93], [-10.03, 2.81, 18.93], [-8.16, 2.81, 18.93], [-10.16, 4.25, 20.36], [-10.19, 1.48, 20.34], [-12.13, 2.84, 21.88], [-10.04, 5.54, 21.8], [-8.19, 0.02, 21.73], [-10.23, 1.5, 23.26], [-10.1, 4.32, 23.19], [-12.0, 0.12, 24.71], [-9.8, 2.59, 24.72], [-8.0, 2.77, 24.28], [-9.4, 1.33, 25.91], [-6.1, 1.4, 6.5], [-8.08, 5.62, 7.52], [-6.02, 2.59, 7.77], [-4.11, 2.93, 7.69], [-6.12, 4.35, 9.01], [-6.09, 1.46, 9.17], [-8.06, 2.79, 10.52], [-5.97, 5.54, 10.48], [-4.13, 5.61, 10.48], [-6.1, 1.41, 11.91], [-6.1, 4.22, 11.91], [-8.06, 0.0, 13.31], [-5.99, 2.81, 13.31], [-4.12, 2.81, 13.31], [-6.1, 4.22, 14.72], [-6.1, 1.41, 14.72], [-8.06, 2.81, 16.12], [-5.99, 0.0, 16.12], [-4.12, 0.0, 16.12], [-6.1, 1.41, 17.53], [-6.1, 4.22, 17.53], [-8.06, 0.0, 18.93], [-5.99, 2.81, 18.93], [-4.12, 2.81, 18.93], [-6.11, 4.21, 20.28], [-6.1, 1.4, 20.34], [-8.14, 2.78, 21.67], [-5.96, 5.62, 21.66], [-4.1, 0.0, 21.69], [-6.09, 1.16, 23.17], [-6.07, 4.08, 22.94], [-7.91, 5.46, 24.58], [-6.08, 2.8, 24.27], [-4.16, 2.71, 24.29], [-6.05, 3.77, 25.72], [-2.06, 1.4, 6.5], [-4.04, 5.62, 7.52], [-1.98, 2.59, 7.77], [-0.07, 2.93, 7.69], [-2.08, 4.35, 9.01], [-2.05, 1.46, 9.17], [-4.02, 2.79, 10.52], [-1.93, 5.54, 10.48], [-0.09, 5.61, 10.48], [-2.06, 1.41, 11.91], [-2.06, 4.22, 11.91], [-4.03, 0.0, 13.31], [-1.95, 2.81, 13.31], [-0.08, 2.81, 13.31], [-2.06, 4.22, 14.72], [-2.06, 1.41, 14.72], [-4.03, 2.81, 16.12], [-1.95, 0.0, 16.12], [-0.08, 0.0, 16.12], [-2.06, 1.41, 17.53], [-2.06, 4.22, 17.53], [-4.03, 0.0, 18.93], [-1.95, 2.81, 18.93], [-0.08, 2.81, 18.93], [-2.04, 4.25, 20.33], [-2.02, 1.47, 20.35], [-3.94, 2.77, 21.69], [-1.94, 5.54, 21.78], [-0.01, 5.55, 21.74], [-1.94, 1.43, 23.28], [-2.07, 4.31, 23.1], [-4.18, 5.37, 24.53], [-2.39, 2.45, 24.85], [-0.95, 3.33, 25.62], [-2.78, 1.2, 26.0], [-18.22, 1.4, 6.5], [-0.0, 5.62, 7.52], [-18.13, 2.59, 7.77], [-16.23, 2.93, 7.69], [-18.23, 4.35, 9.01], [-18.2, 1.46, 9.17], [-20.17, 2.79, 10.52], [-18.09, 5.54, 10.48], [-16.24, 5.61, 10.48], [-18.22, 1.41, 11.91], [-18.22, 4.22, 11.91], [-20.18, 0.0, 13.31], [-18.1, 2.81, 13.31], [-16.24, 2.81, 13.31], [-18.22, 4.22, 14.72], [-18.22, 1.41, 14.72], [-20.18, 2.81, 16.12], [-18.1, 0.0, 16.12], [-16.24, 0.0, 16.12], [-18.22, 1.41, 17.53], [-18.22, 4.22, 17.53], [-20.18, 0.0, 18.93], [-18.1, 2.81, 18.93], [-16.24, 2.81, 18.93], [-18.23, 4.07, 20.42], [-18.16, 1.34, 20.31], [-20.18, 2.79, 21.92], [-18.14, 0.11, 21.66], [-16.24, 5.43, 21.79], [-18.2, 1.17, 23.07], [-18.35, 3.91, 24.13], [-0.17, 0.01, 24.67], [-18.15, 3.07, 25.7], [-16.19, 3.22, 25.84], [-18.48, 1.31, 26.02], [-16.71, 1.54, 44.43], [-19.24, 3.02, 44.42], [-1.56, 1.52, 44.42], [-14.18, 3.01, 44.4], [-18.52, 1.32, 44.57], [-0.86, 3.22, 44.68], [-13.46, 1.37, 44.62], [-15.93, 3.2, 44.64], [-11.57, 4.17, 43.13], [-14.07, 0.36, 43.11], [-16.6, 4.16, 43.13], [-19.12, 0.37, 43.09], [-13.51, 4.12, 43.06], [-16.01, 0.37, 43.08], [-18.54, 4.19, 43.08], [-0.82, 0.37, 43.08], [-16.62, 1.34, 41.48], [-19.13, 3.19, 41.47], [-1.46, 1.33, 41.47], [-14.08, 3.19, 41.47], [-18.57, 1.29, 41.49], [-0.88, 3.19, 41.51], [-13.5, 1.37, 41.5], [-15.97, 3.19, 41.5], [-11.56, 4.14, 39.92], [-14.08, 0.38, 39.92], [-16.6, 4.13, 39.92], [-19.12, 0.39, 39.92], [-13.51, 4.11, 39.92], [-16.02, 0.36, 39.92], [-18.55, 4.19, 39.92], [-0.83, 0.36, 39.92], [-16.61, 1.33, 38.35], [-19.13, 3.19, 38.35], [-1.46, 1.32, 38.35], [-14.07, 3.2, 38.35], [-18.56, 1.3, 38.35], [-0.87, 3.18, 38.35], [-13.5, 1.37, 38.35], [-15.97, 3.17, 38.35], [-11.56, 4.14, 36.77], [-14.08, 0.38, 36.77], [-16.6, 4.13, 36.77], [-19.12, 0.39, 36.77], [-13.51, 4.11, 36.77], [-16.02, 0.36, 36.77], [-18.55, 4.19, 36.77], [-0.83, 0.36, 36.77], [-16.61, 1.33, 35.2], [-19.13, 3.19, 35.2], [-1.46, 1.32, 35.2], [-14.07, 3.2, 35.2], [-18.56, 1.3, 35.2], [-0.87, 3.18, 35.2], [-13.5, 1.37, 35.2], [-15.97, 3.17, 35.2], [-11.56, 4.14, 33.62], [-14.08, 0.38, 33.62], [-16.6, 4.13, 33.62], [-19.12, 0.39, 33.62], [-13.51, 4.11, 33.62], [-16.02, 0.36, 33.62], [-18.55, 4.19, 33.62], [-0.83, 0.36, 33.62], [-16.63, 1.32, 32.08], [-19.15, 3.19, 32.06], [-1.48, 1.31, 32.04], [-14.06, 3.18, 32.07], [-18.56, 1.3, 32.07], [-0.88, 3.17, 32.04], [-13.47, 1.37, 32.07], [-15.95, 3.15, 32.08], [-11.53, 4.11, 30.47], [-14.08, 0.35, 30.55], [-16.6, 4.12, 30.57], [-19.15, 0.37, 30.52], [-13.49, 4.1, 30.49], [-16.0, 0.33, 30.55], [-18.53, 4.18, 30.47], [-0.83, 0.34, 30.49], [-16.58, 1.29, 28.97], [-19.14, 3.16, 28.93], [-1.41, 1.26, 28.83], [-14.07, 3.15, 28.97], [-18.5, 1.31, 29.0], [-0.84, 3.12, 28.89], [-13.53, 1.36, 28.98], [-15.94, 3.11, 29.02], [-11.61, 3.99, 27.36], [-14.12, 0.35, 27.49], [-16.54, 4.19, 27.63], [-19.03, 0.37, 27.49], [-13.63, 4.05, 27.28], [-16.01, 0.31, 27.43], [-18.45, 4.14, 27.27], [-0.62, 0.22, 27.44], [-6.61, 1.54, 44.43], [-9.15, 3.02, 44.42], [-11.66, 1.52, 44.42], [-4.08, 3.01, 44.4], [-8.43, 1.32, 44.57], [-10.95, 3.22, 44.68], [-3.37, 1.37, 44.62], [-5.84, 3.2, 44.64], [-1.47, 4.17, 43.13], [-3.98, 0.36, 43.11], [-6.5, 4.16, 43.13], [-9.02, 0.37, 43.09], [-3.41, 4.12, 43.06], [-5.91, 0.37, 43.08], [-8.44, 4.19, 43.08], [-10.91, 0.37, 43.08], [-6.52, 1.34, 41.48], [-9.03, 3.19, 41.47], [-11.56, 1.33, 41.47], [-3.98, 3.19, 41.47], [-8.47, 1.29, 41.49], [-10.97, 3.19, 41.51], [-3.4, 1.37, 41.5], [-5.88, 3.19, 41.5], [-1.47, 4.14, 39.92], [-3.98, 0.38, 39.92], [-6.51, 4.13, 39.92], [-9.03, 0.39, 39.92], [-3.42, 4.11, 39.92], [-5.92, 0.36, 39.92], [-8.45, 4.19, 39.92], [-10.92, 0.36, 39.92], [-6.52, 1.33, 38.35], [-9.03, 3.19, 38.35], [-11.55, 1.32, 38.35], [-3.98, 3.2, 38.35], [-8.47, 1.3, 38.35], [-10.97, 3.18, 38.35], [-3.4, 1.37, 38.35], [-5.87, 3.17, 38.35], [-1.47, 4.14, 36.77], [-3.98, 0.38, 36.77], [-6.51, 4.13, 36.77], [-9.03, 0.39, 36.77], [-3.42, 4.11, 36.77], [-5.92, 0.36, 36.77], [-8.45, 4.19, 36.77], [-10.92, 0.36, 36.77], [-6.52, 1.33, 35.2], [-9.03, 3.19, 35.2], [-11.55, 1.32, 35.2], [-3.98, 3.2, 35.2], [-8.47, 1.3, 35.2], [-10.97, 3.18, 35.2], [-3.4, 1.37, 35.2], [-5.87, 3.17, 35.2], [-1.47, 4.14, 33.62], [-3.98, 0.38, 33.62], [-6.51, 4.13, 33.62], [-9.03, 0.39, 33.62], [-3.42, 4.11, 33.62], [-5.92, 0.36, 33.62], [-8.45, 4.19, 33.62], [-10.92, 0.36, 33.62], [-6.51, 1.34, 32.02], [-9.01, 3.2, 32.03], [-11.52, 1.31, 32.06], [-3.99, 3.21, 32.03], [-8.47, 1.31, 32.05], [-10.96, 3.17, 32.05], [-3.41, 1.39, 32.06], [-5.88, 3.2, 32.03], [-1.49, 4.12, 30.45], [-4.0, 0.41, 30.47], [-6.51, 4.17, 30.45], [-9.01, 0.4, 30.46], [-3.44, 4.13, 30.46], [-5.94, 0.43, 30.4], [-8.46, 4.19, 30.44], [-10.91, 0.33, 30.51], [-6.54, 1.41, 28.74], [-9.03, 3.24, 28.79], [-11.59, 1.22, 28.94], [-3.98, 3.25, 28.82], [-8.52, 1.35, 28.86], [-11.0, 3.07, 28.9], [-3.35, 1.44, 28.94], [-5.89, 3.25, 28.84], [-1.47, 4.16, 27.38], [-3.95, 0.38, 27.49], [-6.59, 4.37, 27.42], [-9.34, 0.37, 27.45], [-3.35, 4.2, 27.33], [-5.84, 0.52, 27.18], [-8.51, 4.34, 27.28], [-11.18, 0.17, 27.43]], "largest_force_eV_per_A": 0.037}, "notes_on_the_results": {"warnings": ["BaTiO₃'s bare levels, and so the dipole, are those of its partly filled plane, and may be far from a real surface's. So may the line-up, where the crystals hardly bond.", "The joined cell has rearranged, moving an atom of O in BaTiO₃ by 2.4 Å, and another search could end elsewhere.", "Alone, the slab of BaTiO₃ has rearranged, moving an atom of O by 2.8 Å, much as in the joined cell. Its bare levels are that slab's, and the work is measured against it."]}, "run_times": ["structure search with the learned potential PET-MAD and D3 (367 atoms): 1,797 s on 16 vCPUs (AMD EPYC).", "r²SCAN+rVV10 potentials and edges of a bulk crystal in our DFT code, 2 runs (5 to 8 atoms): 7 to 8 s each on 16 vCPUs (Intel Xeon).", "HSE06 band edges of a bulk crystal in our DFT code, 2 runs (5 to 8 atoms): 14 s each on 16 vCPUs (Intel Xeon).", "r²SCAN+rVV10 relaxation of a slab in our DFT code (367 atoms): 1,569 s on 60 vCPUs (AMD EPYC).", "r²SCAN+rVV10 single point of a slab in our DFT code (367 atoms): 417 s on 60 vCPUs (AMD EPYC).", "r²SCAN+rVV10 relaxation of a slab in our DFT code, 2 runs (175 to 192 atoms): 318 to 320 s each on 16 vCPUs (AMD EPYC).", "r²SCAN+rVV10 single point of a slab in our DFT code, 2 runs (175 to 192 atoms): 123 to 155 s each on 16 vCPUs (AMD EPYC)."]}